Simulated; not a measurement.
{"formula": "NaLaSiS4", "space_group": "P2_1", "property": "orbital make-up of the electronic states", "method": {"name": "r²SCAN, with Löwdin's projections of the states", "program": "our DFT code", "known_error": "In our tests on 61 crystals, our DFT code and VASP agreed within 0.05 eV on a centre and 1 point on a share nine times in ten, but another choice of orbitals often changes a share by 10 to 60% of itself, and typically moves a centre by 0.1 eV, or by 0.3 for an early metal's d and 0.7 for a metal's p."}, "notes": ["Our DFT code projects the states on free atoms' orbitals, made orthogonal by Löwdin's method, and our own script averages over energy, so counts and shares are approximate.", "A shell's centre is the mean energy of the middle 80% of its filled states, over all its element's atoms, and its marks are the means around their 10% and 90% points. Its count includes its share of the bonds, so a formally empty shell has one too.", "Energies are from the valence-band top, and states are counted down to −12 eV, or −17 for La 5d, Si 3p and S 3p. A shell may have gaps between its marks, so its centre is a mean and needn't be a level. Weight in a distant band can pull a mark far out, and the centre too.", "The shares of the highest filled and the lowest empty state are means over any states that are degenerate with them. Those within 0.3 eV can differ, since a flatter band nearby can outweigh that state.", "The rest of the states lies in shells that aren't named, such as most elements' outer s, or in no orbital, as between the atoms. Most metals' empty p shells aren't projected on, so their neighbours' counts and shares take in part of that weight.", "The d shell of La is wide enough to take in part of the neighbours' states, so its weight in the filled states can be too high.", "The f shell of La is empty in the free atom, so its count is mixed in from other states, and its weight in the filled states depends much on the projection.", "r²SCAN puts the empty f levels of La too low, so their share of the lowest empty states can be too high.", "The remaining notes are on the crystal's structure and ground state.", "The gap in r²SCAN is typically 20 to 30% too narrow, by our tests."], "structure": {"cell": {"a": 6.557, "b": 6.665, "c": 8.042, "beta": 105.15}, "sites": [["Na", "2a", 0.2461, 0, 0.4451], ["La", "2a", 0.273, 0.9697, 0.9473], ["Si", "2a", 0.2729, 0.4414, 0.2002], ["S", "2a", 0.0672, 0.4202, 0.3593], ["S", "2a", 0.1095, 0.4118, 0.9337], ["S", "2a", 0.4616, 0.7054, 0.2402], ["S", "2a", 0.4958, 0.7097, 0.7487]], "relaxed_in": "r²SCAN", "starting_structure": "a guess, made by putting other elements into another crystal's structure, and relaxing or resizing it with learned potentials"}, "values": {"filled_shells": {"La 5d": {"electrons_per_atom": 1.7, "centre_eV": null, "lower_mark_eV": null, "upper_mark_eV": -0.7}, "La 4f": {"electrons_per_atom": 0.2, "centre_eV": -1.14, "lower_mark_eV": -4.9, "upper_mark_eV": -0.3}, "Si 3p": {"electrons_per_atom": 2.2, "centre_eV": null, "lower_mark_eV": null, "upper_mark_eV": -2.9}, "S 3p": {"electrons_per_atom": 4.8, "centre_eV": -1.74, "lower_mark_eV": -4.3, "upper_mark_eV": -0.4}}, "shares_within_0.3_eV_of_the_valence_band_top_percent": {"S 3p": 93, "La 4f": 2, "La 5d": 2, "the rest": 2}, "shares_within_0.3_eV_of_the_conduction_band_bottom_percent": {"La 5d": 55, "La 4f": 23, "S 3p": 8, "Si 3p": 2, "the rest": 13}, "shares_of_the_highest_filled_state_percent": {"S 3p": 94, "La 4f": 3, "La 5d": 1, "the rest": 2}, "shares_of_the_lowest_empty_state_percent": {"La 5d": 69, "S 3p": 10, "La 4f": 5, "Si 3p": 2, "the rest": 14}}, "ground_state": {"method": "r²SCAN", "program": "our DFT code", "energy_above_hull_meV_per_atom": 0, "magnetic_order": "none"}, "notes_on_the_results": {"notes": ["Part of La 5d lies far down, among the s bands, which pull its lower mark down to −11.5 eV, and can pull its centre too, which comes out at −2.99 eV, so neither is given as a value.", "Part of Si 3p lies far down, among the s bands, which pull its lower mark down to −11.9 eV, and can pull its centre too, which comes out at −6.40 eV, so neither is given as a value."]}, "run_times": {"this_property": ["Our DFT code, r²SCAN single point with density of states (14 atoms, 4×4×4 k-mesh, 567-point k-mesh for the density of states): 34 s on 16 vCPUs (AMD EPYC)."]}}